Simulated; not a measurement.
{"material": "P6₃/mmc InGaO₃(11-20) on P4/nmm SrHCl(001)", "family": "junctions of semiconductors and insulators", "design": {"substrate": "SrHCl", "film": "InGaO3", "fit": 1}, "method": "One abrupt interface between two stoichiometric slabs in vacuum, at 0 K, with the film strained to the substrate. Each crystal was relaxed beforehand in r²SCAN+rVV10 in VASP. The learned potential PET-MAD ranked its faces and endings, and with D3 chose the arrangement, and but for a ferromagnet set the film's thinning and inner displacements and each slab's far face, which DFT holds as they are. r²SCAN+rVV10 in our DFT code (PAW, 480 eV, dipole correction) relaxed up to 6 Å on each side of the interface, and the same atoms of each slab alone, for up to three pairs of endings. The values are those of the pair with the highest work of separation less what its two cuts cost in the potential. Band edges are those of the unstrained bulk crystals in HSE06, plus any spin–orbit shift from r²SCAN in VASP, lined up by the atoms' potentials in each slab's middle, and followed to the interface along any field there.", "check_against_measurements": {"summary": "The valence offsets were compared with published measurements on 103 pairs, whatever face was measured, and the conduction offsets on 40, many of them derived from measured gaps. They were 0.91 and 0.93 eV off (root mean square). Half of the valence offsets were within 0.38 eV, but 19 missed by over 1 eV, and the worst by 3.9 eV. Sorted afterwards, those with a face that is said to be made neutral by a partly filled plane, or with a warning of a field, did no better than predicting no change, and those with a gap of over 6 eV were about 1.2 eV off. The work and the dipole are unchecked. About a fifth of the library was added after this comparison: most of its magnets, ordered alloys and semimetals, every crystal of over 24 atoms, and those with Pr, Nd or a noble gas.", "properties": {"valence offset": {"bar": "missed, with a mean error in a change of 0.92 eV, against a bar of 0.35 and 1.76 for predicting no change", "least_change_taken_as_resolved": "0.95 eV"}, "conduction offset": {"bar": "missed, with a mean error in a change of 0.70 eV, against a bar of 0.35 and 1.42 for predicting no change", "least_change_taken_as_resolved": "0.95 eV"}}}, "warnings": ["Nothing tests whether the two crystals would react, or whether this interface could be grown. Other faces, endings or oxygen contents can give very different values."], "substrate": {"formula": "SrHCl", "space_group": "P4/nmm", "lattice_lengths_A": [4.085, 4.085, 6.942], "face": "(001)", "cells_in_the_ending": 1, "outer_planes_before_relaxing": "Cl, Sr at 1.0 Å, H₂ at 2.4 Å", "hse06_gap_eV": 5.04, "spin_orbit_coupling_included": true, "bare_ionisation_energy_eV": 6.93, "bare_electron_affinity_eV": 1.88}, "film": {"formula": "InGaO3", "space_group": "P6_3/mmc", "lattice_lengths_A": [3.322, 3.322, 12.027], "face": "(11-20)", "cells_in_the_ending": 1, "outer_planes_before_relaxing": "In₂Ga₂O₆, In₂Ga₂O₆ at 1.7 Å", "hse06_gap_eV": 3.3, "spin_orbit_coupling_included": true, "bare_ionisation_energy_eV": 7.22, "bare_electron_affinity_eV": 3.93}, "fit": "1 cell of InGaO₃(11-20) on 4 of SrHCl(001), with [1-100] along [110], in 66.7 Å² and 182 atoms; the film is strained by +0.4% and −3.9% in the plane and +2.0% along its normal", "values": {"valence_offset_eV": -0.46, "conduction_offset_eV": -2.2, "work_of_separation_J_per_m2": 0.72, "shortest_distance_across_A": 2.52, "interface_dipole_eV": -0.16, "alignment": "staggered (type II), with the lower conduction edge in InGaO₃ and the higher valence edge in SrHCl"}, "standard_errors": {}, "definitions": {"valence_offset_eV": "The film's valence edge less the substrate's.", "conduction_offset_eV": "The film's conduction edge less the substrate's.", "work_of_separation_J_per_m2": "The energy to part the interface into two relaxed slabs, with the film still strained.", "shortest_distance_across_A": "The shortest distance between an atom of the substrate and one of the film.", "interface_dipole_eV": "How far joining raises the film's levels against the substrate's, from where a common vacuum level puts them."}, "search": ["the learned potential PET-MAD, with D3's dispersion, relaxed 32 placings, and has a work of separation of 0.82 J/m² for this one", "SrHCl ends, before relaxing and in one cell of its face, in Cl, Sr at 1.0 Å, H₂ at 2.4 Å", "InGaO₃ ends, before relaxing and in one cell of its face, in In₂Ga₂O₆, In₂Ga₂O₆ at 1.7 Å"], "other_endings": [], "bonding": "shortest distance across 2.52 Å (Ga–Cl, the film's atom first); contacts within 1.17 times their covalent radii and 0.7 Å of both atoms' shortest: Ga–Cl 3.0 per nm² at 2.52 Å, In–Cl 3.0 per nm² at 2.52 Å, O–Sr 3.0 per nm² at 3.04 Å", "structure": {"cell_A": [[4.085, 4.085, 0.0], [-8.169, 8.169, 0.0], [0.0, 0.0, 51.2]], "symbols": "Cl Sr H H Sr Cl Cl Sr H H Sr Cl Cl Sr H H Sr Cl Cl Sr H H Sr Cl Cl Sr H H Sr Cl Cl Sr H H Sr Cl Cl Sr H H Sr Cl Cl Sr H H Sr Cl Cl Sr H H Sr Cl Cl Sr H H Sr Cl Cl Sr H H Sr Cl Cl Sr H H Sr Cl In In Ga Ga O O O O O O In In Ga Ga O O O O O O In In Ga Ga O O O O O O In In Ga Ga O O O O O O In In Ga Ga O O O O O O In In Ga Ga O O O O O O In In Ga Ga O O O O O O In In Ga Ga O O O O O O In In Ga Ga O O O O O O In In Ga Ga O O O O O O In In Ga Ga O O O O O O", "substrate_atoms": 72, "positions_from_the_learned_potential_A": [[-2.04, 4.09, 6.73], [-4.08, 6.13, 7.85], [-4.08, 4.09, 9.25], [-2.04, 6.13, 9.25], [-2.04, 4.09, 10.64], [-4.08, 6.13, 11.7], [-2.04, 4.08, 13.75], [-4.08, 6.13, 14.79], [-4.08, 4.08, 16.2], [-2.04, 6.13, 16.2], [-2.04, 4.08, 17.6], [-4.08, 6.13, 18.64], [-2.04, 4.08, 20.69], [-4.09, 6.12, 21.8], [-4.08, 4.09, 23.16], [-2.08, 6.11, 23.14], [-2.09, 4.07, 24.92], [-4.18, 6.08, 25.4], [-2.04, 8.17, 6.73], [-4.08, 10.21, 7.85], [-4.08, 8.17, 9.25], [-2.04, 10.21, 9.25], [-2.04, 8.17, 10.64], [-4.08, 10.21, 11.7], [-2.04, 8.17, 13.75], [-4.08, 10.21, 14.79], [-4.08, 8.17, 16.2], [-2.04, 10.21, 16.2], [-2.04, 8.17, 17.6], [-4.08, 10.21, 18.64], [-2.04, 8.17, 20.69], [-4.08, 10.22, 21.81], [-4.09, 8.15, 23.15], [-6.11, 6.11, 23.13], [-2.05, 8.15, 24.46], [-4.03, 10.24, 25.12], [-6.12, 8.17, 6.73], [0.0, 2.05, 7.85], [0.0, 0.0, 9.25], [2.04, 2.04, 9.25], [-6.13, 8.17, 10.64], [0.0, 2.04, 11.7], [-6.13, 8.17, 13.75], [0.0, 2.04, 14.79], [0.0, 0.0, 16.2], [2.04, 2.04, 16.2], [-6.13, 8.17, 17.6], [0.0, 2.04, 18.64], [-6.13, 8.17, 20.69], [0.0, 2.05, 21.8], [0.02, 0.04, 23.14], [2.04, 2.04, 23.16], [-6.11, 8.21, 24.91], [0.04, 2.13, 25.4], [2.04, 4.09, 6.73], [0.0, 6.13, 7.85], [0.0, 4.09, 9.25], [2.04, 6.13, 9.25], [2.04, 4.09, 10.64], [0.0, 6.13, 11.7], [2.04, 4.08, 13.75], [0.0, 6.13, 14.79], [0.0, 4.08, 16.2], [2.04, 6.13, 16.2], [2.04, 4.08, 17.6], [0.0, 6.13, 18.64], [2.04, 4.08, 20.69], [-0.01, 6.12, 21.81], [0.02, 4.06, 23.13], [-2.03, 2.05, 23.14], [2.06, 4.09, 24.46], [-0.03, 6.08, 25.12], [-3.79, 9.97, 44.25], [0.24, 5.83, 44.26], [-3.11, 6.99, 44.17], [-0.86, 1.07, 44.17], [-2.07, 8.53, 44.32], [1.68, 4.1, 44.33], [-4.65, 8.04, 44.45], [-7.69, 7.97, 44.47], [-1.92, 2.61, 44.45], [-1.85, 5.64, 44.47], [-6.17, 8.23, 42.8], [-2.1, 4.13, 42.8], [-1.24, 8.89, 42.67], [1.31, 3.28, 42.67], [-3.85, 6.05, 42.68], [0.08, 1.81, 42.68], [-2.56, 10.28, 42.51], [-5.39, 10.2, 42.77], [-0.07, 4.6, 42.51], [0.01, 7.43, 42.77], [-4.08, 10.22, 40.97], [-0.01, 6.12, 40.98], [-3.35, 6.81, 40.96], [-0.69, 1.3, 40.96], [-1.92, 8.14, 41.01], [2.08, 3.96, 41.01], [-4.7, 8.14, 41.05], [-7.47, 8.17, 40.95], [-2.02, 2.66, 41.05], [-2.05, 5.42, 40.95], [-6.09, 8.13, 39.3], [-2.01, 4.05, 39.3], [-1.32, 8.82, 39.3], [1.39, 3.36, 39.3], [-4.04, 6.1, 39.3], [0.02, 1.99, 39.3], [-2.67, 10.17, 39.3], [-5.43, 10.19, 39.3], [0.05, 4.73, 39.3], [0.01, 7.46, 39.3], [-4.05, 10.18, 37.61], [0.03, 6.09, 37.61], [-3.37, 6.78, 37.61], [-0.65, 1.32, 37.61], [-2.0, 8.14, 37.61], [2.06, 4.04, 37.61], [-4.72, 8.12, 37.61], [-7.47, 8.14, 37.61], [-1.99, 2.68, 37.61], [-2.03, 5.41, 37.61], [-6.09, 8.13, 35.91], [-2.01, 4.05, 35.92], [-1.32, 8.82, 35.91], [1.39, 3.36, 35.91], [-4.04, 6.1, 35.91], [0.02, 1.99, 35.91], [-2.67, 10.17, 35.91], [-5.43, 10.19, 35.91], [0.05, 4.73, 35.92], [0.01, 7.46, 35.91], [-4.05, 10.18, 34.22], [0.03, 6.09, 34.22], [-3.37, 6.78, 34.22], [-0.65, 1.32, 34.22], [-2.0, 8.14, 34.22], [2.06, 4.04, 34.22], [-4.72, 8.12, 34.22], [-7.47, 8.14, 34.22], [-1.99, 2.68, 34.22], [-2.03, 5.41, 34.22], [-6.09, 8.13, 32.52], [-2.01, 4.05, 32.53], [-1.32, 8.82, 32.52], [1.39, 3.36, 32.53], [-4.04, 6.1, 32.52], [0.02, 1.99, 32.52], [-2.67, 10.17, 32.53], [-5.43, 10.19, 32.52], [0.05, 4.73, 32.53], [0.01, 7.46, 32.53], [-4.03, 10.14, 30.88], [0.07, 6.07, 30.88], [-3.34, 6.78, 30.87], [-0.65, 1.3, 30.88], [-2.03, 8.2, 30.82], [2.01, 4.07, 30.82], [-4.72, 8.09, 30.85], [-7.48, 8.13, 30.76], [-1.97, 2.68, 30.85], [-2.0, 5.43, 30.76], [-6.01, 8.05, 29.07], [-1.93, 3.96, 29.07], [-1.31, 8.85, 29.14], [1.35, 3.35, 29.14], [-4.12, 6.22, 29.15], [-0.1, 2.08, 29.15], [-2.72, 10.13, 29.06], [-5.53, 10.13, 29.3], [0.08, 4.76, 29.06], [0.08, 7.57, 29.3], [-4.27, 10.39, 27.64], [-0.18, 6.31, 27.63], [-3.26, 6.9, 27.62], [-0.78, 1.21, 27.62], [-1.73, 8.0, 27.42], [2.21, 3.76, 27.42], [-4.58, 8.27, 27.37], [-7.42, 8.23, 27.38], [-2.14, 2.54, 27.37], [-2.1, 5.37, 27.37]], "relaxed_positions_A": [[-2.04, 4.09, 6.73], [-4.08, 6.13, 7.85], [-4.08, 4.09, 9.25], [-2.04, 6.13, 9.25], [-2.04, 4.09, 10.64], [-4.08, 6.13, 11.7], [-2.04, 4.08, 13.75], [-4.08, 6.13, 14.79], [-4.08, 4.08, 16.2], [-2.04, 6.13, 16.2], [-2.04, 4.08, 17.6], [-4.08, 6.13, 18.64], [-2.04, 4.08, 20.69], [-4.09, 6.13, 21.72], [-4.08, 4.1, 23.14], [-2.08, 6.11, 23.13], [-2.07, 4.08, 24.69], [-4.15, 6.1, 25.46], [-2.04, 8.17, 6.73], [-4.08, 10.21, 7.85], [-4.08, 8.17, 9.25], [-2.04, 10.21, 9.25], [-2.04, 8.17, 10.64], [-4.08, 10.21, 11.7], [-2.04, 8.17, 13.75], [-4.08, 10.21, 14.79], [-4.08, 8.17, 16.2], [-2.04, 10.21, 16.2], [-2.04, 8.17, 17.6], [-4.08, 10.21, 18.64], [-2.04, 8.17, 20.69], [-4.08, 10.22, 21.73], [-4.1, 8.16, 23.13], [-6.11, 6.14, 23.13], [-2.05, 8.16, 24.47], [-4.06, 10.22, 25.17], [-6.12, 8.17, 6.73], [0.0, 2.05, 7.85], [0.0, 0.0, 9.25], [2.04, 2.04, 9.25], [-6.13, 8.17, 10.64], [0.0, 2.04, 11.7], [-6.13, 8.17, 13.75], [0.0, 2.04, 14.79], [0.0, 0.0, 16.2], [2.04, 2.04, 16.2], [-6.13, 8.17, 17.6], [0.0, 2.04, 18.64], [-6.13, 8.17, 20.69], [-0.0, 2.05, 21.72], [0.02, 0.03, 23.13], [2.03, 2.03, 23.14], [-6.12, 8.19, 24.69], [0.03, 2.11, 25.46], [2.04, 4.09, 6.73], [0.0, 6.13, 7.85], [0.0, 4.09, 9.25], [2.04, 6.13, 9.25], [2.04, 4.09, 10.64], [0.0, 6.13, 11.7], [2.04, 4.08, 13.75], [0.0, 6.13, 14.79], [0.0, 4.08, 16.2], [2.04, 6.13, 16.2], [2.04, 4.08, 17.6], [0.0, 6.13, 18.64], [2.04, 4.08, 20.69], [-0.0, 6.12, 21.73], [-0.02, 4.07, 23.13], [-2.03, 2.06, 23.13], [2.05, 4.09, 24.47], [-0.01, 6.1, 25.17], [-3.78, 9.96, 44.31], [0.25, 5.82, 44.31], [-3.11, 6.98, 44.22], [-0.86, 1.06, 44.23], [-2.06, 8.53, 44.38], [1.69, 4.1, 44.38], [-4.65, 8.04, 44.51], [-7.68, 7.97, 44.52], [-1.92, 2.6, 44.51], [-1.84, 5.64, 44.52], [-6.17, 8.22, 42.86], [-2.1, 4.13, 42.86], [-1.23, 8.89, 42.72], [1.32, 3.27, 42.73], [-3.85, 6.04, 42.73], [0.08, 1.8, 42.73], [-2.55, 10.27, 42.56], [-5.38, 10.19, 42.82], [-0.06, 4.59, 42.57], [0.02, 7.42, 42.83], [-4.07, 10.22, 41.03], [-0.01, 6.11, 41.03], [-3.34, 6.81, 41.01], [-0.68, 1.3, 41.01], [-1.92, 8.13, 41.06], [2.08, 3.95, 41.06], [-4.7, 8.14, 41.1], [-7.46, 8.17, 41.0], [-2.01, 2.65, 41.1], [-2.04, 5.42, 41.0], [-6.09, 8.13, 39.36], [-2.0, 4.04, 39.36], [-1.32, 8.81, 39.36], [1.39, 3.36, 39.36], [-4.03, 6.1, 39.36], [0.03, 1.99, 39.36], [-2.67, 10.16, 39.36], [-5.42, 10.18, 39.36], [0.06, 4.72, 39.36], [0.02, 7.45, 39.36], [-4.04, 10.17, 37.66], [0.04, 6.09, 37.66], [-3.36, 6.77, 37.66], [-0.65, 1.31, 37.66], [-1.99, 8.14, 37.66], [2.07, 4.03, 37.66], [-4.71, 8.12, 37.66], [-7.46, 8.14, 37.66], [-1.98, 2.68, 37.66], [-2.03, 5.41, 37.66], [-6.09, 8.13, 35.97], [-2.0, 4.04, 35.97], [-1.32, 8.81, 35.97], [1.39, 3.36, 35.97], [-4.03, 6.1, 35.97], [0.03, 1.99, 35.97], [-2.67, 10.16, 35.97], [-5.42, 10.18, 35.97], [0.06, 4.72, 35.97], [0.02, 7.45, 35.97], [-4.04, 10.17, 34.27], [0.04, 6.09, 34.27], [-3.36, 6.77, 34.27], [-0.65, 1.31, 34.27], [-1.99, 8.14, 34.27], [2.07, 4.03, 34.27], [-4.71, 8.12, 34.27], [-7.46, 8.14, 34.27], [-1.98, 2.68, 34.28], [-2.03, 5.41, 34.27], [-6.09, 8.13, 32.58], [-2.0, 4.04, 32.58], [-1.32, 8.81, 32.58], [1.39, 3.36, 32.58], [-4.03, 6.1, 32.58], [0.03, 1.99, 32.58], [-2.67, 10.16, 32.58], [-5.42, 10.18, 32.58], [0.06, 4.72, 32.58], [0.02, 7.45, 32.58], [-4.02, 10.13, 30.92], [0.08, 6.06, 30.91], [-3.34, 6.77, 30.91], [-0.65, 1.29, 30.91], [-2.03, 8.2, 30.88], [2.01, 4.07, 30.88], [-4.71, 8.09, 30.92], [-7.47, 8.13, 30.84], [-1.96, 2.67, 30.92], [-2.0, 5.42, 30.84], [-6.0, 8.05, 29.12], [-1.92, 3.95, 29.12], [-1.3, 8.85, 29.18], [1.36, 3.34, 29.18], [-4.11, 6.21, 29.21], [-0.09, 2.06, 29.22], [-2.71, 10.12, 29.13], [-5.52, 10.13, 29.37], [0.09, 4.75, 29.13], [0.08, 7.56, 29.37], [-4.27, 10.38, 27.68], [-0.17, 6.31, 27.68], [-3.24, 6.9, 27.67], [-0.77, 1.2, 27.67], [-1.71, 8.01, 27.49], [2.2, 3.75, 27.49], [-4.55, 8.26, 27.47], [-7.42, 8.21, 27.46], [-2.14, 2.51, 27.47], [-2.09, 5.38, 27.46]], "largest_force_eV_per_A": 0.042}, "run_times": ["structure search with the learned potential PET-MAD and D3 (182 atoms): 453 s on 16 vCPUs (AMD EPYC).", "r²SCAN+rVV10 potentials and edges of a bulk crystal in our DFT code, 2 runs (6 to 10 atoms): 6 s each on 16 vCPUs (AMD EPYC).", "HSE06 band edges of a bulk crystal in our DFT code, 2 runs (6 to 10 atoms): 8 to 14 s each on 16 vCPUs (AMD EPYC, Intel Xeon).", "r²SCAN+rVV10 relaxation of a slab in our DFT code, 3 runs (72 to 182 atoms): 104 to 698 s each on 16 vCPUs (AMD EPYC, Intel Xeon).", "r²SCAN+rVV10 single point of a slab in our DFT code, 3 runs (72 to 182 atoms): 28 to 124 s each on 16 vCPUs (AMD EPYC, Intel Xeon)."]}